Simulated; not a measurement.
{"formula": "HgAl4O7", "space_group": "C2/c", "property": "band gap", "method": {"name": "HSE06, without phonons or spin–orbit coupling, but for the values that name the coupling", "program": "dft", "known_error": "In our tests on 150 semiconductors to which it gave 1 to 4 eV, HSE06 missed the measured gap by 0.3 eV on average, and was up to about 1 eV too narrow in ionic ones."}, "notes": ["The change that spin–orbit coupling makes to the gap is from HSE06 made self-consistent with it.", "Coordinates of k are in the reciprocal axes of the conventional cell."], "structure": {"cell": {"a": 12.752, "b": 8.946, "c": 5.45, "beta": 106.13}, "sites": [["Hg", "4e", 0, 0.2082, 0.25], ["Al", "8f", 0.1228, 0.4387, 0.7404], ["Al", "8f", 0.1594, 0.0831, 0.8098], ["O", "4e", 0, 0.4772, 0.25], ["O", "8f", 0.116, 0.0607, 0.0851], ["O", "8f", 0.119, 0.2519, 0.6512], ["O", "8f", 0.1956, 0.4474, 0.0741]], "relaxed_in": "r²SCAN", "starting_structure": "a guess, made by putting other elements into another crystal's structure, and relaxing or resizing it with learned potentials"}, "values": {"band_gap_eV": 3.89, "gap_type": "direct", "valence_top_at": "Γ", "conduction_bottom_at": "Γ", "least_direct_gap_eV": 3.89, "band_gap_with_spin_orbit_eV": 3.88, "gap_type_with_spin_orbit": "indirect, but nearly direct", "least_direct_gap_with_spin_orbit_eV": 3.89}, "ground_state": {"method": "r²SCAN", "program": "dft", "energy_above_hull_meV_per_atom": 65, "band_gap_eV": 2.74, "band_gap_with_spin_orbit_eV": 2.73, "magnetic_order": "none"}, "notes_on_the_results": {"notes": ["The valence bands are as high at the zone-boundary point k = (1, 0, 0), to within 0.01 eV."]}, "run_times": {"this_property": ["HSE06 single point with band energies, 2 runs (24 atoms): 14 s (12 k-points, bands at 1 k-point) and 27 s (36 k-points, bands at 4 k-points) on 16 vCPUs (Intel Xeon).", "HSE06+SOC single point with band energies (24 atoms, 12 k-points, bands at 1 k-point): 48 s on 16 vCPUs (Intel Xeon).", "Together these used 24 vCPU-minutes."]}}